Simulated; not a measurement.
{"reaction": "C6H5NH2 + Si(OCH3)(OSiH3)3 → Si(OH)(OSiH3)3 + C6H5NHCH3", "site": "Si(OCH3)(OSiH3)3 stands for a methoxy group. The surface is silica.", "what": "Exchange. It breaks H–N and C–O, and makes H–O and C–N.", "about": "In area-selective deposition, unwanted growth often starts at a few sites or flaws of the surface that should stay bare. This is one first reaction at such a site, of a precursor, a fragment of one, an inhibitor, a co-reactant or a by-product. The second reactant is a small molecule that stands for one site of a surface, and its other groups only cap the bonds that would go on into the solid. It's free in the gas, so it lacks the solid's stiffness, crowding and neighbouring sites, and a cap that bends round and binds can set a value or a trend. Each molecule is taken as a monomer, though some dimerise, as many of Al's do. The entropies and rates are those of two free molecules, so they don't give a chance of sticking to a surface. The reaction was listed by rule, so the same pair may react faster in another way, and its molecules may never have been made. A complex may be held by a cap, and needn't be the lowest. Formulas show which atoms were joined at the start, and no multiple bonds.", "method": {"program": "PySCF 2.15.1, in Gaussian basis sets with density fitting. Elements beyond Kr have scalar-relativistic core potentials, and lighter ones no relativity.", "search": "The learned potential OrbMol-v2 searched each molecule's shapes, conformers and spins. It sought the path from random guesses with the bonds half made, and by drawing the free molecules together, and followed each saddle down on both sides. Isomers of one complex are taken to interconvert freely.", "structures": "The lowest few forms of each molecule and the lowest path's saddles were relaxed in ωB97X-D3(BJ), in def2-TZVP with def2-SVP on C and H. So were that path's intermediates, and the reactants' complex and the deepest one where the potential binds them by over 34 kJ/mol, in one whole spin. That functional also gave the harmonic vibrations (by finite differences), the dipoles, the Mayer bond orders and the Hirshfeld charges, whose free atoms are spherical, spin-restricted Hartree–Fock ones.", "energies": "Single points on those structures in def2-TZVPD, with no counterpoise correction. ωB97M-V is the main method, and each molecule has the spin that is lowest in it. Open shells are unrestricted, and so is a singlet saddle, pair's complex or molecule with a partly filled d shell, where ωB97X-D3(BJ) finds that lower. Those states were tested for stability only in that functional, from which the others start. The d⁰ molecules of Cr, Ru and Os were tested too, unless a doubt says otherwise, but are taken as open shells only where all four functionals prefer that by 8 kJ/mol or more, since exact exchange favours it. Other singlet molecules are restricted and untested. r²SCAN has no exact exchange, and usually puts barriers too low. Spin–orbit coupling is left out, but for the levels of free O, OH and halogen atoms, which are from separate first-order PBE0 runs in our DFT code.", "CCSD(T)": "On restricted Hartree–Fock orbitals with a frozen core, in def2-TZVPP, plus MP2's change on going to def2-QZVPP. It isn't extrapolated to a complete basis. Transition metals' outer s and p shells, and the d shells of Ga to Br and In to I, are correlated in these valence bases with no counterpoise correction, which overbinds their saddles and complexes (by up to 26 kJ/mol, or 39%, in a few tests in MP2).", "thermal_terms": "Ideal gases at 1 bar, of rigid rotors with unscaled harmonic vibrations, each in one conformer. The entropy of modes under about 100 cm⁻¹ is damped by Grimme's formula. All the methods share these terms.", "rates": "Transition-state theory from the free reactants over each saddle, with Eckart's tunnelling. That is in series with their meeting, as hard spheres 5 Å across, and with the products' parting, by detailed balance with such a meeting (or for a single product, with its falling apart at kT/h). They're forward rates, in the limit of high pressure, with any complex in a steady state. An error of 10 kJ/mol changes one eightfold at 300 °C. The shared entropies' error can be tenfold too, and isn't in the spread."}, "known_errors": ["Against measurements on small molecules, ωB97M-V missed three of our five marks. Its reaction enthalpies are off by 7 kJ/mol on average (8%) in 27 cases with no transition metal, which passed, and by 20 (24%) in 14 with one, which missed. Its 16 rates of abstraction are off threefold on average, which passed. Its 12 other rates are off twentyfold, and their changes between like cases by 106%, which missed. The worst are its only two of transition metals: Ti(NMe2)4 with NH3 is ten million times too slow, for no known reason, and Fe(CO)4 with H2, which changes spin, 20,000 times too fast. Its 20 activation energies are off by 7 kJ/mol (42%), which missed. In that order CCSD(T), which lacks that Ti case, is off by 6%, 16%, elevenfold, eightfold and 21%. Four more cases have no calculated rate. Nearly all the rates are of silanes and germanes, and none is of Mo, W, Ru, Rh or Ir, nor of an exchange between centres, a silylation, an addition to an oxo or a transfer of O.", "In 47 random cases with a rate, most of them small, a separate search from other random starts gave one over ten times higher in 1 (2%), by 300,000 times, and over ten times lower in 2.", "DFT refines only the potential's lowest saddle for a stage, unless that fails. ", "No site's model was checked against a measurement on a surface. So a small difference between two sites may be chance."], "molecules": {"C6H5NH2": {"spin": "singlet", "reacting_bonds": ["H–N 1.01 Å, order 0.98"], "dipole_D": 1.51, "symmetry_number": 1}, "Si(OCH3)(OSiH3)3": {"spin": "singlet", "reacting_bonds": ["C–O 1.42 Å, order 0.87"], "charges_e": ["C -0.02"], "dipole_D": 1.13, "symmetry_number": 1}, "Si(OH)(OSiH3)3": {"spin": "singlet", "reacting_bonds": ["H–O 0.96 Å, order 0.93"], "dipole_D": 0.85, "symmetry_number": 1}, "C6H5NHCH3": {"spin": "singlet", "reacting_bonds": ["C–N 1.45 Å, order 1.03"], "charges_e": ["C -0.07"], "dipole_D": 1.68, "symmetry_number": 1}}, "reaction_enthalpy_at_298_K_kJ_mol": {"ωB97M-V": -24.0, "PW6B95-D3(BJ)": -23.6, "PBE0-D3(BJ)": -26.2, "r²SCAN-D4": -24.5, "CCSD(T)": -27.3, "range": "3.7 kJ/mol, 15% of their mean size", "signs": "agree"}, "of_which_zero_point_kJ_mol": -0.8, "reaction_entropy_at_298_K_J_mol_K": 2.2, "ωB97M-V_reaction_free_energy_at_1_bar_kJ_mol": {"100 °C": -25.2, "200 °C": -26.0, "300 °C": -27.0, "400 °C": -28.1}, "paths": [{"whole_spin": "singlet", "tries": 224, "path": "The lowest found. A lower one may exist.", "stages": [{"saddle_between": "the reactants' complex and the products' complex, by descents on the potential, whose saddle is like this one", "imaginary_mode_cm-1": "701i", "enthalpy_over_the_free_reactants_at_298_K_kJ_mol": {"ωB97M-V": 270.0, "PW6B95-D3(BJ)": 263.1, "PBE0-D3(BJ)": 263.2, "r²SCAN-D4": 242.8, "range": "27.2 kJ/mol, 10% of their mean size", "signs": "agree"}, "of_which_zero_point_kJ_mol": 0.2, "entropy_at_298_K_J_mol_K": -207.4, "parting": ["H–N 1.02 Å, order 0.91", "C–O 2.09 Å, order 0.33"], "forming": ["H–O 1.74 Å, order 0.07", "C–N 2.17 Å, order 0.38"], "charge_on_the_first_reactants_atoms_e": 0.21, "structure_Å": "N 0.00 0.00 0.00; H 0.19 0.64 -0.76; H 0.27 -0.97 -0.19; C 0.22 0.51 1.29; C 0.47 -0.36 2.35; H 0.58 -1.43 2.16; C 0.60 0.14 3.65; H 0.81 -0.55 4.47; C 0.48 1.51 3.89; H 0.58 1.90 4.91; C 0.22 2.38 2.83; H 0.12 3.45 3.01; C 0.09 1.89 1.53; H -0.11 2.57 0.70; C -2.06 -0.67 -0.05; H -2.64 -1.33 -0.70; H -2.15 0.38 -0.33; H -2.13 -0.87 1.02; O -0.82 -2.32 -0.39; Si -0.96 -3.51 0.65; O -1.74 -4.79 -0.01; Si -2.36 -4.89 -1.53; H -3.11 -6.17 -1.63; H -3.30 -3.77 -1.80; H -1.28 -4.88 -2.56; O -1.78 -3.07 2.00; Si -1.65 -3.49 3.58; H -2.75 -2.82 4.32; H -1.77 -4.96 3.76; H -0.35 -3.04 4.14; O 0.51 -4.04 1.18; Si 1.97 -3.91 0.45; H 2.37 -2.48 0.32; H 1.94 -4.52 -0.91; H 2.97 -4.61 1.29"}], "lowest_complexes_found": [{"what": "the products' complex", "enthalpy_over_the_free_reactants_at_298_K_kJ_mol": {"ωB97M-V": -70.3, "PW6B95-D3(BJ)": -69.3, "PBE0-D3(BJ)": -73.1, "r²SCAN-D4": -70.0, "range": "3.8 kJ/mol, 5% of their mean size", "signs": "agree"}, "entropy_at_298_K_J_mol_K": -203.5, "parting": ["H–N 1.85 Å, order 0.08", "C–O 3.48 Å, order 0.00"], "forming": ["H–O 0.98 Å, order 0.89", "C–N 1.46 Å, order 1.00"], "charge_on_the_first_reactants_atoms_e": 0.23}, {"what": "the reactants' complex", "enthalpy_over_the_free_reactants_at_298_K_kJ_mol": {"ωB97M-V": -31.4, "PW6B95-D3(BJ)": -35.6, "PBE0-D3(BJ)": -31.9, "r²SCAN-D4": -28.6, "range": "7.0 kJ/mol, 22% of their mean size", "signs": "agree"}, "entropy_at_298_K_J_mol_K": -194.5, "parting": ["H–N 1.01 Å, order 0.97", "C–O 1.42 Å, order 0.87"], "forming": ["H–O 2.16 Å, order 0.00", "C–N 4.21 Å, order 0.00"], "charge_on_the_first_reactants_atoms_e": 0.03}]}], "rates": {"°C": [100, 200, 300, 400], "log10_rate_constant_cm3_per_molecule_and_s": {"ωB97M-V": [-55.0, -46.9, -41.6, -37.8], "PW6B95-D3(BJ)": [-54.0, -46.1, -40.9, -37.3], "PBE0-D3(BJ)": [-54.0, -46.1, -40.9, -37.3], "r²SCAN-D4": [-51.1, -43.9, -39.1, -35.7], "range": [3.9, 3.0, 2.5, 2.1]}, "ωB97M-V_log10_chance_per_collision": [-45.4, -37.4, -32.1, -28.4], "ωB97M-V_limited_at_300_°C_by": "a saddle", "ωB97M-V_tunnelling_factor_at_the_highest_saddle": [1.4, 1.2, 1.1, 1.1]}, "run_times": ["search over shapes, conformers and spins, with the learned potential OrbMol-v2, 4 runs (14 to 21 atoms): 27 to 102 s each on 4 vCPUs (AMD EPYC).", "ωB97X-D3(BJ) relaxations and vibrations, and single points in four functionals, in PySCF (14 atoms): 452 s on 4 vCPUs (AMD EPYC).", "ωB97X-D3(BJ) relaxations and vibrations, and single points in four functionals, in PySCF, 2 runs (18 to 21 atoms): 841 to 1,387 s each on 16 vCPUs (AMD EPYC).", "ωB97X-D3(BJ) relaxations and vibrations, and single points in four functionals, in PySCF (17 atoms): 560 s on 8 vCPUs (AMD EPYC).", "search for a reaction's path, with the learned potential OrbMol-v2, 2 runs (35 atoms): 2,511 to 2,586 s each on 16 vCPUs (AMD EPYC).", "ωB97X-D3(BJ) saddle search and vibrations, and single points in four functionals, in PySCF (35 atoms): 4,755 s on 32 vCPUs (AMD EPYC).", "ωB97X-D3(BJ) relaxation of a complex, its vibrations, and single points in four functionals, in PySCF, 2 runs (35 atoms): 5,026 to 5,849 s each on 32 vCPUs (AMD EPYC).", "CCSD(T) in a triple-zeta basis, and MP2 in that and a quadruple-zeta one, in PySCF, 2 runs (14 to 17 atoms): 905 to 1,935 s each on 16 vCPUs (AMD EPYC).", "CCSD(T) in a triple-zeta basis, and MP2 in that and a quadruple-zeta one, in PySCF, 2 runs (18 to 21 atoms): 2,773 to 4,379 s each on 32 vCPUs (AMD EPYC, Intel Xeon)."]}